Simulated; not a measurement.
{"series": "Adsorption of compounds of Mo on Si(111), with one H on each top Si atom", "what_changes": "the ligands", "about": "These values are gathered from the members' own records, and the series may have further members that aren't given here. A pair of members is compared in the methods that have both. The methods disagree on it if two put it in opposite orders, each by more than any stated margin, and it's otherwise too close to tell if one is within that margin. Signs are counted likewise. A percentage is null where the mean size is within the margin. Agreement between methods doesn't show that they're right.", "quantities": [{"quantity": "adsorption energy, in eV", "methods_and_checks": ["Plane-wave PAW DFT, with one adsorbate in a periodic slab's cell. A learned potential proposed the poses, r²SCAN+rVV10 relaxed the best, and the other functionals took its lowest structure, which they relaxed again on metals and left as it was elsewhere, so another form may be lower in them. Each value is for the lowest structure found in which the adsorbate stays whole, counted from the clean slab and the free adsorbate, and is negative for binding. A member that reacted in every start, or in effect in its lowest structure, is missing. Reactions weren't searched for and no barrier was calculated, so a member with no remark on a lower product may be only metastable too. Members can also differ in their cell, as each one's coverage shows, and unlike surfaces in their slab's thickness and in how fully they're ended."], "members": [{"member": "MoO2Cl2", "note": "0.9 per nm²; no bond to the surface; the search also met a lower product of a reaction, at -0.43 eV in r²SCAN+rVV10; its class is unchecked against measurements", "r²SCAN+rVV10": -0.3, "rev-vdW-DF2": -0.3, "RPBE-D3": -0.35, "HSE06-D3": -0.5, "ωB97M-V": -0.35}, {"member": "MoOCl4", "note": "0.9 per nm²; no bond to the surface; its class is unchecked against measurements; its own record has a doubt", "r²SCAN+rVV10": -0.61, "rev-vdW-DF2": -0.62, "RPBE-D3": -0.67, "HSE06-D3": -0.74}, {"member": "MoCl5", "note": "0.9 per nm²; no bond to the surface; its class is unchecked against measurements; its own record has a doubt", "r²SCAN+rVV10": -0.5, "rev-vdW-DF2": -0.49, "RPBE-D3": -0.56, "HSE06-D3": -0.59}, {"member": "Mo(CO)6", "note": "0.9 per nm²; no bond to the surface; its class is unchecked against measurements", "r²SCAN+rVV10": -0.28, "rev-vdW-DF2": -0.28, "RPBE-D3": -0.32, "HSE06-D3": -0.42, "ωB97M-V": -0.35}], "agreement": {"margin": 0.05, "all methods": {"on_each_member's_sign": {"agree": 4, "disagree": 0}, "on_each_pair's_order": {"agree": 5, "disagree": 0, "too_close_to_tell": 1}}, "rev-vdW-DF2 against r²SCAN+rVV10": {"on_each_member's_sign": {"agree": 4, "disagree": 0}, "on_each_pair's_order": {"agree": 5, "disagree": 0, "too_close_to_tell": 1}, "mean_difference": 0.0, "mean_absolute_difference_as_percent_of_the_mean_size": 1.2, "mean_absolute_difference_in_changes_between_members_as_percent_of_their_mean_size": 5.0}, "RPBE-D3 against r²SCAN+rVV10": {"on_each_member's_sign": {"agree": 4, "disagree": 0}, "on_each_pair's_order": {"agree": 5, "disagree": 0, "too_close_to_tell": 1}, "mean_difference": -0.0525, "mean_absolute_difference_as_percent_of_the_mean_size": 12.4, "mean_absolute_difference_in_changes_between_members_as_percent_of_their_mean_size": 5.9}, "HSE06-D3 against r²SCAN+rVV10": {"on_each_member's_sign": {"agree": 4, "disagree": 0}, "on_each_pair's_order": {"agree": 5, "disagree": 0, "too_close_to_tell": 1}, "mean_difference": -0.14, "mean_absolute_difference_as_percent_of_the_mean_size": 33.1, "mean_absolute_difference_in_changes_between_members_as_percent_of_their_mean_size": 28.6}, "ωB97M-V against r²SCAN+rVV10": {"on_each_member's_sign": {"agree": 2, "disagree": 0}, "on_each_pair's_order": {"agree": 0, "disagree": 0, "too_close_to_tell": 1}, "mean_difference": -0.06, "mean_absolute_difference_as_percent_of_the_mean_size": 20.7, "mean_absolute_difference_in_changes_between_members_as_percent_of_their_mean_size": null}}}]}